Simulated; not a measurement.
{"reaction": "TaHCp2 + H2 → TaH3Cp2", "what": "Oxidative addition in the gas: the metal inserts into the H–H bond of H2.", "abbreviations": {"Cp": "cyclopentadienyl, C5H5"}, "about": "One reaction of two uncharged molecules in the gas. The first is a precursor for atomic layer or chemical vapour deposition, a fragment of one or the product of its earlier exchanges, and the other a co-reactant, etchant, by-product or radical that it may meet. Such reactions run where doses overlap, and are only analogues of those on a surface. The reaction was listed by rule, so the same pair may react faster in another way, and its molecules may never have been made. Each is taken as a monomer, though some, such as BH3 and many of Al's, dimerise. Formulas show which atoms are joined, and no multiple bonds.", "method": {"program": "PySCF 2.15.1, in Gaussian basis sets with density fitting. Elements beyond Kr have scalar-relativistic core potentials, and lighter ones no relativity.", "search": "The learned potential OrbMol-v2 searched each molecule's shapes, conformers and spins. It sought the path from random guesses with the bonds half made, and by drawing the free molecules together, and followed each saddle down on both sides. Isomers of one complex are taken to interconvert freely.", "structures": "The lowest few forms of each molecule and the lowest path's saddles were relaxed in ωB97X-D3(BJ), in def2-TZVP with def2-SVP on C and H. So were that path's intermediates, and the reactants' complex and the deepest one where the potential binds them by over 34 kJ/mol, in one whole spin. That functional also gave the harmonic vibrations (by finite differences), the dipoles, the Mayer bond orders and the Hirshfeld charges, whose free atoms are spherical, spin-restricted Hartree–Fock ones.", "energies": "Single points on those structures in def2-TZVPD, with no counterpoise correction. ωB97M-V is the main method, and each molecule has the spin that is lowest in it. Open shells are unrestricted, and so is a singlet saddle, pair's complex or molecule with a partly filled d shell, where ωB97X-D3(BJ) finds that lower. Those states were tested for stability only in that functional, from which the others start. The d⁰ molecules of Cr, Ru and Os were tested too, unless a doubt says otherwise, but are taken as open shells only where all four functionals prefer that by 8 kJ/mol or more, since exact exchange favours it. Other singlet molecules are restricted and untested. r²SCAN has no exact exchange, and usually puts barriers too low. Spin–orbit coupling is left out, but for the levels of free O, OH and halogen atoms, which are from separate first-order PBE0 runs in our DFT code.", "thermal_terms": "Ideal gases at 1 bar, of rigid rotors with unscaled harmonic vibrations, each in one conformer. The entropy of modes under about 100 cm⁻¹ is damped by Grimme's formula. All the methods share these terms.", "rates": "Transition-state theory from the free reactants over each saddle, with Eckart's tunnelling. That is in series with their meeting, as hard spheres 5 Å across, and with the products' parting, by detailed balance with such a meeting (or for a single product, with its falling apart at kT/h). They're forward rates, in the limit of high pressure, with any complex in a steady state. An error of 10 kJ/mol changes one eightfold at 300 °C. The shared entropies' error can be tenfold too, and isn't in the spread."}, "known_errors": ["Against measurements on small molecules, ωB97M-V missed three of our five marks. Its reaction enthalpies are off by 7 kJ/mol on average (8%) in 27 cases with no transition metal, which passed, and by 20 (24%) in 14 with one, which missed. Its 16 rates of abstraction are off threefold on average, which passed. Its 12 other rates are off twentyfold, and their changes between like cases by 106%, which missed. The worst are its only two of transition metals: Ti(NMe2)4 with NH3 is ten million times too slow, for no known reason, and Fe(CO)4 with H2, which changes spin, 20,000 times too fast. Its 20 activation energies are off by 7 kJ/mol (42%), which missed. In that order CCSD(T), which lacks that Ti case, is off by 6%, 16%, elevenfold, eightfold and 21%. Four more cases have no calculated rate. Nearly all the rates are of silanes and germanes, and none is of Mo, W, Ru, Rh or Ir, nor of an exchange between centres, a silylation, an addition to an oxo or a transfer of O.", "In 47 random cases with a rate, most of them small, a separate search from other random starts gave one over ten times higher in 1 (2%), by 300,000 times, and over ten times lower in 2.", "DFT refines only the potential's lowest saddle for a stage, unless that fails. "], "molecules": {"TaHCp2": {"spin": "triplet", "other_spins_over_it_kJ_mol": {"singlet, as one determinant that mixes spins (⟨S²⟩ is 1.00 in ωB97M-V), so the pure spin's gap can be twice this": {"ωB97M-V": 24.5, "PW6B95-D3(BJ)": 23.0, "PBE0-D3(BJ)": 22.8, "r²SCAN-D4": 19.1}}, "charges_e": ["Ta +0.24"], "dipole_D": 1.9, "symmetry_number": 2}, "H2": {"spin": "singlet", "reacting_bonds": ["H–H 0.76 Å, order 1.00"], "dipole_D": 0.0, "symmetry_number": 2}, "TaH3Cp2": {"spin": "singlet", "reacting_bonds": ["Ta–H 1.75 Å, order 0.89"], "charges_e": ["Ta +0.25"], "dipole_D": 2.84, "symmetry_number": 2}}, "the_parted_bond_in_the_product": "H–H 3.11 Å, order 0.00", "reaction_enthalpy_at_298_K_kJ_mol": {"ωB97M-V": -117.4, "PW6B95-D3(BJ)": -121.7, "PBE0-D3(BJ)": -119.4, "r²SCAN-D4": -115.0, "range": "6.7 kJ/mol, 6% of their mean size", "signs": "agree"}, "of_which_zero_point_kJ_mol": 22.0, "reaction_entropy_at_298_K_J_mol_K": -142.2, "ωB97M-V_reaction_free_energy_at_1_bar_kJ_mol": {"100 °C": -64.3, "200 °C": -49.7, "300 °C": -35.0, "400 °C": -20.2}, "paths": [{"whole_spin": "singlet", "tries": 88, "path": "The lowest found. A lower one may exist.", "stages": [{"no_barrier": "On the potential the free reactants can fall together into the product with no barrier. ωB97X-D3(BJ) single points at 24 places on that approach, from +30 to -142 kJ/mol over those molecules in their lowest spins, show none over 4 kJ/mol, though one between two of them wouldn't show, and that functional and basis tend to bind more than ωB97M-V does."}]}, {"whole_spin": "triplet", "tries": 184, "path": "The lowest found, which DFT didn't confirm whole, so it has no rate. A lower one may exist.", "stages": [{"no_saddle_in_DFT": "The potential has one between the reactants' complex and the product. DFT converged one from it, but its descents didn't reach those minima.", "electronic_energy_of_the_potentials_saddle_over_the_free_reactants_kJ_mol": {"ωB97M-V": 264.0, "PW6B95-D3(BJ)": 253.8, "PBE0-D3(BJ)": 254.4, "r²SCAN-D4": 252.5, "range": "11.5 kJ/mol, 4% of their mean size", "signs": "agree"}}]}], "rates": {"whole_spin": "singlet", "no_saddle": "The methods enter only by the reaction's free energy, so their agreement says nothing of the rate's error.", "°C": [100, 200, 300, 400], "log10_rate_constant_cm3_per_molecule_and_s": {"hard spheres": [-8.8, -8.8, -8.7, -8.7]}, "ωB97M-V_log10_chance_per_collision": [0.0, 0.0, 0.0, 0.0], "ωB97M-V_limited_at_300_°C_by": "the reactants' meeting, so this is only a ceiling, and the need to line up can make the real rate far lower"}, "doubts": ["A single product has to lose its energy in collisions, so at a reactor's low pressure the rate can be far lower, or the product may fall apart in another way.", "An open 5d shell has strong spin–orbit coupling, which is left out, and can move these energies by tens of kJ/mol.", "Some of these results are doubtful; see the notes after them."], "notes_on_the_results": {"doubts": ["In DFT a triplet complex of the two, or a descent from their saddle, relaxed to a form with a new H–H bond, which isn't listed. So the pair may lose H2 instead of giving these products.", "The rate is the singlet path's, which the reactants in their lowest spins can reach only by a change of spin. That crossing wasn't calculated, and can make it far slower.", "The product's values are for its lowest isomer, whose new ligands are 126° apart. The path may end in a higher isomer that has them side by side, and no way between the two was sought."]}, "run_times": ["search over shapes, conformers and spins, with the learned potential OrbMol-v2, 3 runs (2 to 24 atoms): 12 to 265 s each on 4 vCPUs (AMD EPYC, Intel Xeon).", "ωB97X-D3(BJ) relaxations and vibrations, and single points in four functionals, in PySCF, 2 runs (22 to 24 atoms): 2,384 to 4,456 s each on 8 vCPUs (AMD EPYC).", "ωB97X-D3(BJ) relaxations and vibrations, and single points in four functionals, in PySCF (2 atoms): 8 s on 4 vCPUs (AMD EPYC).", "search for a reaction's path, with the learned potential OrbMol-v2, 3 runs (24 atoms): 657 to 1,399 s each on 16 vCPUs (AMD EPYC, Intel Xeon).", "ωB97X-D3(BJ) single points along a path, in PySCF (24 atoms): 1,435 s on 8 vCPUs (AMD EPYC).", "ωB97X-D3(BJ) saddle search and vibrations, and single points in four functionals, in PySCF (24 atoms): 15,472 s on 8 vCPUs (Intel Xeon)."]}